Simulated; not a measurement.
{"material": "Pnma GeS(001) on Fm-3m TbN(100)", "family": "junctions of semiconductors and insulators", "design": {"substrate": "TbN", "film": "GeS", "fit": 1}, "method": "One abrupt interface between two stoichiometric slabs in vacuum, at 0 K, with the film strained to the substrate. Each crystal was relaxed beforehand in r²SCAN+rVV10 in VASP. The learned potential PET-MAD ranked its faces and endings, and with D3 chose the arrangement, and but for a ferromagnet set the film's thinning and inner displacements and each slab's far face, which DFT holds as they are. r²SCAN+rVV10 in our DFT code (PAW, 480 eV, dipole correction) relaxed up to 6 Å on each side of the interface, and the same atoms of each slab alone, for up to three pairs of endings. The values are those of the pair with the highest work of separation less what its two cuts cost in the potential. Band edges are those of the unstrained bulk crystals in HSE06, plus any spin–orbit shift from r²SCAN in VASP, lined up by the atoms' potentials in each slab's middle, and followed to the interface along any field there.", "check_against_measurements": {"summary": "The valence offsets were compared with published measurements on 103 pairs, whatever face was measured, and the conduction offsets on 40, many of them derived from measured gaps. They were 0.91 and 0.93 eV off (root mean square). Half of the valence offsets were within 0.38 eV, but 19 missed by over 1 eV, and the worst by 3.9 eV. Sorted afterwards, those with a face that is said to be made neutral by a partly filled plane, or with a warning of a field, did no better than predicting no change, and those with a gap of over 6 eV were about 1.2 eV off. The work and the dipole are unchecked. About a fifth of the library was added after this comparison: most of its magnets, ordered alloys and semimetals, every crystal of over 24 atoms, and those with Pr, Nd or a noble gas.", "properties": {"valence offset": {"bar": "missed, with a mean error in a change of 0.92 eV, against a bar of 0.35 and 1.76 for predicting no change", "least_change_taken_as_resolved": "0.95 eV"}, "conduction offset": {"bar": "missed, with a mean error in a change of 0.70 eV, against a bar of 0.35 and 1.42 for predicting no change", "least_change_taken_as_resolved": "0.95 eV"}}}, "known_limit": "Where our DFT code holds a lanthanide's 4f shell in the core, it uses pslibrary's PAW files with an added f projector. That projector was set by agreement with VASP, so a repeat in VASP isn't wholly independent.", "warnings": ["The 4f electrons of Tb are held in the core, as for a trivalent atom.", "Nothing tests whether the two crystals would react, or whether this interface could be grown. Other faces, endings or oxygen contents can give very different values."], "caution": "Some of these results are doubtful; see the notes after them.", "substrate": {"formula": "TbN", "space_group": "Fm-3m", "lattice_lengths_A": [4.916, 4.916, 4.916], "face": "(100)", "cells_in_the_ending": 1, "outer_planes_before_relaxing": "TbN, TbN at 2.5 Å", "hse06_gap_eV": 0.73, "spin_orbit_coupling_included": true, "bare_ionisation_energy_eV": 3.82, "bare_electron_affinity_eV": 3.09}, "film": {"formula": "GeS", "space_group": "Pnma", "lattice_lengths_A": [10.519, 3.602, 4.409], "face": "(001)", "cells_in_the_ending": 1, "outer_planes_before_relaxing": "Ge, S₂ at 1.6 Å, Ge at 2.2 Å", "hse06_gap_eV": 1.69, "spin_orbit_coupling_included": true, "bare_ionisation_energy_eV": 5.13, "bare_electron_affinity_eV": 3.44}, "fit": "1 cell of GeS(001) on 3 of TbN(100), with [010] along [011], in 36.2 Å² and 94 atoms; the film is strained by −0.9% and −3.5% in the plane and +2.9% along its normal", "values": {"valence_offset_eV": 0.26, "conduction_offset_eV": 1.22, "work_of_separation_J_per_m2": 1.19, "shortest_distance_across_A": 1.9, "interface_dipole_eV": 1.58, "alignment": "staggered (type II), with the lower conduction edge in TbN and the higher valence edge in GeS"}, "standard_errors": {}, "definitions": {"valence_offset_eV": "The film's valence edge less the substrate's.", "conduction_offset_eV": "The film's conduction edge less the substrate's.", "work_of_separation_J_per_m2": "The energy to part the interface into two relaxed slabs, with the film still strained.", "shortest_distance_across_A": "The shortest distance between an atom of the substrate and one of the film.", "interface_dipole_eV": "How far joining raises the film's levels against the substrate's, from where a common vacuum level puts them."}, "search": ["the learned potential PET-MAD, with D3's dispersion, relaxed 32 placings, and has a work of separation of 1.23 J/m² for this one", "TbN ends, before relaxing and in one cell of its face, in TbN, TbN at 2.5 Å", "GeS ends, before relaxing and in one cell of its face, in Ge, S₂ at 1.6 Å, Ge at 2.2 Å", "the potential has no spin, and was given Y in place of Tb"], "other_endings": [], "bonding": "shortest distance across 1.90 Å (Ge–N, the film's atom first); contacts within 1.17 times their covalent radii and 0.7 Å of both atoms' shortest: Ge–N 2.8 per nm² at 1.90 Å, S–Tb 8.3 per nm² at 2.82–3.07 Å", "structure": {"cell_A": [[3.476, 0.0, 0.0], [0.0, 10.427, 0.0], [0.0, 0.0, 60.48]], "symbols": "Tb N Tb N Tb N Tb N Tb N Tb N Tb N Tb N Tb N Tb N Tb N Tb N Tb N Tb N Tb N Tb N Tb N Tb N Tb N Tb N Tb N Tb N Tb N Tb N Tb N Tb N Tb N Ge S S Ge Ge S S Ge Ge S S Ge Ge S S Ge Ge S S Ge Ge S S Ge Ge S S Ge Ge S S Ge Ge S S Ge Ge S S Ge", "substrate_atoms": 54, "positions_from_the_learned_potential_A": [[3.48, 10.43, 7.89], [1.73, 1.73, 7.93], [1.74, 1.74, 10.27], [3.47, 10.43, 10.25], [3.48, 3.48, 12.71], [1.74, 1.74, 12.71], [1.74, 1.74, 15.17], [-0.0, 3.48, 15.17], [0.0, 0.0, 17.62], [1.74, 1.74, 17.62], [1.74, 1.74, 20.08], [3.48, 10.43, 20.08], [0.0, 0.0, 22.54], [1.74, 1.74, 22.54], [1.74, 1.72, 24.97], [3.47, 0.01, 24.98], [3.47, 10.41, 27.43], [1.73, 1.7, 27.31], [3.48, 3.47, 7.89], [1.73, 5.21, 7.93], [1.74, 5.21, 10.27], [3.47, 3.47, 10.25], [3.48, 6.95, 12.71], [1.74, 5.21, 12.71], [1.74, 5.21, 15.17], [-0.0, 6.95, 15.17], [-0.0, 3.48, 17.62], [1.74, 5.21, 17.62], [1.74, 5.21, 20.08], [3.48, 3.48, 20.08], [-0.0, 3.48, 22.54], [1.74, 5.21, 22.54], [1.74, 5.22, 25.02], [3.47, 3.5, 25.03], [3.47, 3.33, 27.41], [1.73, 5.2, 27.49], [3.48, 6.95, 7.89], [1.73, 8.69, 7.93], [1.74, 8.69, 10.27], [3.47, 6.95, 10.25], [3.48, 10.43, 12.71], [1.74, 8.69, 12.71], [1.74, 8.69, 15.17], [-0.0, 10.43, 15.17], [-0.0, 6.95, 17.62], [1.74, 8.69, 17.62], [1.74, 8.69, 20.08], [3.48, 6.95, 20.08], [-0.0, 6.95, 22.54], [1.74, 8.69, 22.54], [1.74, 8.7, 24.95], [3.47, 6.93, 25.03], [0.0, 7.14, 27.42], [1.74, 8.7, 27.2], [0.79, 0.29, 52.59], [2.53, 9.71, 51.29], [0.79, 2.37, 51.29], [2.53, 7.27, 50.75], [2.53, 2.01, 49.68], [0.79, 7.59, 49.15], [2.52, 4.38, 49.05], [0.79, 9.97, 48.42], [0.79, 4.71, 47.44], [2.53, 9.63, 46.81], [0.78, 2.36, 46.7], [2.53, 7.28, 46.11], [2.52, 2.06, 45.08], [0.79, 7.58, 44.48], [2.53, 4.43, 44.43], [0.79, 9.96, 43.84], [0.79, 4.73, 42.8], [2.52, 9.65, 42.23], [0.78, 2.36, 42.16], [2.53, 7.28, 41.58], [2.52, 2.06, 40.54], [0.79, 7.58, 39.95], [2.53, 4.43, 39.89], [0.79, 9.96, 39.31], [0.79, 4.73, 38.27], [2.52, 9.65, 37.69], [0.78, 2.36, 37.63], [2.53, 7.28, 37.04], [2.52, 2.06, 36.0], [0.79, 7.59, 35.42], [2.54, 4.41, 35.26], [0.78, 10.0, 34.86], [0.8, 4.67, 33.65], [2.51, 9.65, 33.24], [0.81, 2.23, 33.19], [1.74, 7.49, 31.07], [2.55, 1.25, 31.86], [0.01, 8.61, 29.94], [3.45, 3.96, 30.13], [1.73, 5.34, 29.39]], "relaxed_positions_A": [[3.48, 10.43, 7.89], [1.73, 1.73, 7.93], [1.74, 1.74, 10.27], [3.47, 10.43, 10.25], [3.48, 3.48, 12.71], [1.74, 1.74, 12.71], [1.74, 1.74, 15.17], [0.0, 3.48, 15.17], [0.0, 0.0, 17.62], [1.74, 1.74, 17.62], [1.74, 1.74, 20.08], [3.48, 10.43, 20.08], [0.0, 0.0, 22.54], [1.74, 1.74, 22.54], [1.74, 1.72, 24.99], [3.48, 0.01, 25.0], [3.48, 10.41, 27.46], [1.74, 1.7, 27.33], [3.48, 3.47, 7.89], [1.73, 5.21, 7.93], [1.74, 5.21, 10.27], [3.47, 3.47, 10.25], [3.48, 6.95, 12.71], [1.74, 5.21, 12.71], [1.74, 5.21, 15.17], [0.0, 6.95, 15.17], [0.0, 3.48, 17.62], [1.74, 5.21, 17.62], [1.74, 5.21, 20.08], [3.48, 3.48, 20.08], [0.0, 3.48, 22.54], [1.74, 5.21, 22.54], [1.74, 5.21, 25.04], [3.48, 3.5, 25.04], [3.48, 3.33, 27.46], [1.74, 5.17, 27.51], [3.48, 6.95, 7.89], [1.73, 8.69, 7.93], [1.74, 8.69, 10.27], [3.47, 6.95, 10.25], [3.48, 10.43, 12.71], [1.74, 8.69, 12.71], [1.74, 8.69, 15.17], [0.0, 10.43, 15.17], [0.0, 6.95, 17.62], [1.74, 8.69, 17.62], [1.74, 8.69, 20.08], [3.48, 6.95, 20.08], [0.0, 6.95, 22.54], [1.74, 8.69, 22.54], [1.74, 8.71, 24.96], [3.48, 6.93, 25.04], [0.01, 7.16, 27.45], [1.75, 8.69, 27.22], [0.75, 0.27, 52.53], [2.49, 9.69, 51.23], [0.75, 2.35, 51.23], [2.49, 7.25, 50.7], [2.49, 1.99, 49.62], [0.75, 7.57, 49.09], [2.49, 4.36, 48.99], [0.75, 9.95, 48.37], [0.75, 4.68, 47.38], [2.49, 9.61, 46.76], [0.74, 2.34, 46.64], [2.49, 7.25, 46.05], [2.48, 2.04, 45.02], [0.76, 7.56, 44.43], [2.49, 4.41, 44.37], [0.75, 9.93, 43.78], [0.75, 4.71, 42.75], [2.48, 9.63, 42.17], [0.74, 2.34, 42.1], [2.49, 7.25, 41.52], [2.48, 2.04, 40.48], [0.76, 7.56, 39.89], [2.49, 4.41, 39.83], [0.75, 9.93, 39.25], [0.75, 4.71, 38.21], [2.48, 9.63, 37.63], [0.74, 2.34, 37.57], [2.49, 7.25, 36.98], [2.48, 2.04, 35.95], [0.75, 7.57, 35.35], [2.49, 4.42, 35.28], [0.74, 9.96, 34.81], [0.75, 4.68, 33.66], [2.47, 9.63, 33.18], [0.75, 2.22, 33.24], [1.79, 7.49, 31.08], [2.49, 1.29, 31.88], [0.06, 8.65, 29.98], [3.48, 4.03, 30.19], [1.75, 5.37, 29.39]], "largest_force_eV_per_A": 0.067}, "notes_on_the_results": {"warnings": ["The interface has rearranged, moving an atom of Ge in GeS by 1.6 Å. The work includes that, and another search could end elsewhere."]}, "run_times": ["structure search with the learned potential PET-MAD and D3 (94 atoms): 124 s on 16 vCPUs (AMD EPYC).", "r²SCAN+rVV10 potentials and edges of a bulk crystal in our DFT code, 2 runs (2 to 8 atoms): 4 to 6 s each on 16 vCPUs (AMD EPYC, Intel Xeon).", "HSE06 band edges of a bulk crystal in our DFT code (2 atoms): 8 s on 16 vCPUs (AMD EPYC).", "HSE06 band edges of a bulk crystal in our DFT code (8 atoms): 6 s on 16 vCPUs (AMD EPYC).", "r²SCAN+rVV10 relaxation of a slab in our DFT code, 3 runs (40 to 94 atoms): 39 to 305 s each on 16 vCPUs (AMD EPYC).", "r²SCAN+rVV10 single point of a slab in our DFT code, 3 runs (40 to 94 atoms): 24 to 105 s each on 16 vCPUs (AMD EPYC, Intel Xeon)."]}